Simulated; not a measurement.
{"material": "P3₁21 Te(10-10) on Fddd Sc₂Se₃(111)", "family": "junctions of semiconductors and insulators", "design": {"substrate": "Sc2Se3", "film": "Te", "fit": 1}, "method": "One abrupt interface between two stoichiometric slabs in vacuum, at 0 K, with the film strained to the substrate. Indices are on the axes of each space group's standard setting. Each crystal was relaxed beforehand in r²SCAN+rVV10 in VASP. The learned potential PET-MAD ranked its faces and endings, and with D3 chose the arrangement, and but for magnetic metals and some other magnets set the film's thinning and inner displacements and each slab's far face, which DFT holds as they are. r²SCAN+rVV10 in our DFT code (PAW, 480 eV, dipole correction) relaxed up to 6 Å on each side of the interface, and the same atoms of each slab alone, for up to three pairs of endings. The values are those of the pair with the highest work of separation less the cost of its two cuts, which is the potential's less what the bare slabs gain in DFT. Band edges are those of the unstrained bulk crystals in HSE06, plus any spin–orbit shift from r²SCAN in VASP, lined up by the atoms' potentials in each slab's middle, and followed to the interface along any field there.", "check_against_measurements": {"summary": "The valence offsets were compared with published measurements on 103 pairs, whatever face was measured, and the conduction offsets on 40, many of them derived from measured gaps. They were 0.91 and 0.93 eV off (root mean square). Half of the valence offsets were within 0.38 eV, but 19 missed by over 1 eV, and the worst by 3.9 eV. Sorted afterwards, those with a face that is said to be made neutral by a partly filled plane, or with a warning of a field, did no better than predicting no change, and those with a gap of over 6 eV were about 1.2 eV off. The work and the dipole are unchecked. About a fifth of the library was added after this comparison: most of its magnets, ordered alloys and semimetals, every crystal of over 24 atoms, and those with Pr, Nd or a noble gas.", "properties": {"valence offset": {"bar": "missed, with a mean error in a change of 0.92 eV, against a bar of 0.35 and 1.76 for predicting no change", "least_change_taken_as_resolved": "0.95 eV"}, "conduction offset": {"bar": "missed, with a mean error in a change of 0.70 eV, against a bar of 0.35 and 1.42 for predicting no change", "least_change_taken_as_resolved": "0.95 eV"}}}, "known_limit": "Our DFT code often warns that a k-mesh, which is shifted off Γ, lacks the crystal's symmetry. For 107 bulk crystals with that warning, the HSE06 gaps were within 0.1 eV of VASP's. Its effect on the slabs is untested.", "warnings": ["Nothing tests how far the two crystals would react in time, or whether this interface could be grown. Other faces, endings or oxygen contents can give very different values."], "caution": "Some of these results are doubtful; see the notes after them.", "substrate": {"formula": "Sc2Se3", "space_group": "Fddd", "lattice_lengths_A": [7.689, 10.84, 23.003], "face": "(111)", "cells_in_the_ending": 1, "outer_planes_before_relaxing": "Se, ScSe at 1.0 Å, Se at 1.5 Å, ScSe at 2.0 Å", "on_the_relaxed_bare_face": "each element's outermost atom lies at a depth of 0.0 Å for Se and 1.4 Å for Sc", "hse06_gap_eV": 1.25, "r2scan_rvv10_gap_without_spin_orbit_coupling_eV": 0.9, "spin_orbit_coupling_included": true, "bare_ionisation_energy_eV": 6.21, "bare_electron_affinity_eV": 4.96}, "film": {"formula": "Te", "space_group": "P3_121", "lattice_lengths_A": [4.467, 4.467, 5.95], "face": "(10-10)", "cells_in_the_ending": 1, "outer_planes_before_relaxing": "Te, Te at 1.0 Å, Te at 2.1 Å", "note": "The lattice lengths are the unstrained crystal's, and the bare levels the strained film's.", "hse06_gap_eV": 0.41, "r2scan_rvv10_gap_without_spin_orbit_coupling_eV": 0.34, "spin_orbit_coupling_included": true, "bare_ionisation_energy_eV": 4.7, "bare_electron_affinity_eV": 4.29}, "fit": "6 cells of Te(10-10) on 2 of Sc₂Se₃(111), with [1-21-6] along [01-1], in 158.4 Å² and 268 atoms; the film is strained by +0.2% and −0.8% in the plane and +0.6% along its normal", "values": {"valence_offset_eV": 0.84, "conduction_offset_eV": -0.0, "work_of_separation_J_per_m2": 0.28, "shortest_distance_across_A": 3.08, "interface_dipole_eV": -0.67, "alignment": "between types I and II, as the two conduction edges are nearly level"}, "standard_errors": {}, "definitions": {"valence_offset_eV": "The film's valence edge less the substrate's.", "conduction_offset_eV": "The film's conduction edge less the substrate's.", "work_of_separation_J_per_m2": "The energy to part the interface into two relaxed slabs, with the film still strained.", "shortest_distance_across_A": "The shortest distance between an atom of the substrate and one of the film.", "interface_dipole_eV": "How far joining raises the film's levels against the substrate's, from where a common vacuum level puts them."}, "search": ["the learned potential PET-MAD, with D3's dispersion, relaxed 32 placings, and has a work of separation of 0.28 J/m² for this one", "Sc₂Se₃ ends, before relaxing and in one cell of its face, in Se, ScSe at 1.0 Å, Se at 1.5 Å, ScSe at 2.0 Å", "Te ends, before relaxing and in one cell of its face, in Te, Te at 1.0 Å, Te at 2.1 Å", "Te is chiral, and the search may have laid it in either hand"], "other_endings": [], "bonding": "shortest distance across 3.08 Å (Te–Sc, the film's atom first); contacts within 1.17 times their covalent radii and 0.7 Å of both atoms' shortest: Te–Sc 1.9 per nm² at 3.08–3.52 Å", "structure": {"cell_A": [[-4.421, 11.922, 0.0], [-13.29, 0.0, 0.0], [0.0, 0.0, 61.44]], "symbols": "Se Sc Se Se Sc Se Sc Se Se Sc Sc Se Se Sc Se Sc Se Se Sc Se Se Sc Se Se Sc Se Sc Se Se Sc Sc Se Se Sc Se Sc Se Se Sc Se Se Sc Se Se Sc Se Sc Se Se Sc Sc Se Se Sc Se Sc Se Se Sc Se Se Sc Se Se Sc Se Sc Se Se Sc Sc Se Se Sc Se Sc Se Se Sc Se Se Sc Se Se Sc Se Sc Se Se Sc Sc Se Se Sc Se Sc Se Se Sc Se Se Sc Se Se Sc Se Sc Se Se Sc Sc Se Se Sc Se Sc Se Se Sc Se Se Sc Se Se Sc Se Sc Se Se Sc Sc Se Se Sc Se Sc Se Se Sc Se Se Sc Se Se Sc Se Sc Se Se Sc Sc Se Se Sc Se Sc Se Se Sc Se Te Te Te Te Te Te Te Te Te Te Te Te Te Te Te Te Te Te Te Te Te Te Te Te Te Te Te Te Te Te Te Te Te Te Te Te Te Te Te Te Te Te Te Te Te Te Te Te Te Te Te Te Te Te Te Te Te Te Te Te Te Te Te Te Te Te Te Te Te Te Te Te Te Te Te Te Te Te Te Te Te Te Te Te Te Te Te Te Te Te Te Te Te Te Te Te Te Te Te Te Te Te Te Te Te Te Te Te", "substrate_atoms": 160, "positions_from_the_learned_potential_A": [[-5.08, 8.72, 6.73], [-12.09, 6.74, 8.15], [-13.16, 0.54, 7.86], [-3.32, 2.43, 8.39], [-11.88, 10.23, 8.8], [-13.23, 4.42, 8.83], [-4.48, 0.4, 9.51], [-3.23, 6.23, 9.37], [-13.23, 8.08, 10.01], [-1.1, 2.01, 9.7], [-4.33, 3.92, 10.32], [-16.5, 9.91, 10.41], [-13.2, 11.68, 10.72], [-14.31, 5.76, 10.9], [-5.59, 1.73, 11.41], [-4.35, 7.62, 11.43], [-2.15, 3.55, 11.83], [-5.45, 5.36, 12.36], [-4.4, 11.36, 12.37], [-15.48, 7.18, 12.88], [-12.09, 9.09, 13.38], [-3.27, 4.92, 13.88], [-15.46, 10.91, 13.9], [-1.06, 0.8, 14.42], [-3.27, 8.65, 14.9], [-4.38, 2.71, 14.94], [-13.24, 10.47, 15.39], [-14.36, 4.53, 15.42], [-4.35, 6.36, 15.88], [-5.49, 0.42, 15.9], [-2.17, 2.28, 16.41], [-14.38, 8.26, 16.43], [-4.37, 10.09, 16.9], [-5.49, 4.15, 16.92], [-14.35, 11.91, 17.37], [-15.46, 5.97, 17.42], [-13.25, 1.9, 17.89], [-3.27, 3.72, 18.41], [-15.46, 9.7, 18.43], [-13.28, 5.53, 18.94], [-3.25, 7.44, 19.43], [-14.36, 3.27, 19.93], [-13.26, 9.26, 19.95], [-16.57, 11.07, 20.47], [-14.36, 7.0, 20.95], [-2.19, 1.06, 20.99], [-4.39, 8.82, 21.44], [-5.52, 2.88, 21.47], [-2.15, 4.71, 21.93], [-14.36, 10.69, 21.95], [-13.26, 0.63, 22.46], [-12.18, 6.61, 22.48], [-15.46, 8.44, 22.95], [-3.3, 2.5, 22.97], [-12.15, 10.26, 23.43], [-13.26, 4.32, 23.47], [-4.4, 0.25, 23.95], [-1.07, 2.07, 24.46], [-13.26, 8.05, 24.48], [-4.44, 3.88, 24.99], [-14.34, 5.79, 25.48], [-5.5, 1.61, 25.94], [-4.44, 7.63, 26.01], [-14.38, 9.43, 26.51], [-5.53, 5.37, 26.94], [-4.33, 11.22, 26.95], [-15.51, 7.2, 27.46], [-3.3, 1.22, 27.54], [-13.38, 3.05, 27.89], [-12.18, 9.04, 28.03], [-15.4, 10.91, 28.59], [-3.31, 4.92, 28.3], [-13.3, 6.79, 28.98], [-0.99, 0.64, 28.85], [-3.29, 8.54, 29.55], [-4.58, 2.66, 29.36], [-13.22, 10.54, 29.96], [-5.64, 0.5, 30.38], [-4.38, 6.22, 30.33], [-4.19, 3.98, 31.5], [-11.73, 8.72, 6.73], [-5.45, 6.74, 8.15], [-6.51, 0.54, 7.86], [-9.97, 2.43, 8.39], [-5.24, 10.23, 8.8], [-6.59, 4.42, 8.83], [-11.13, 0.4, 9.51], [-9.87, 6.23, 9.37], [-6.59, 8.08, 10.01], [-7.75, 2.01, 9.7], [-10.98, 3.92, 10.32], [-9.85, 9.91, 10.41], [-6.56, 11.68, 10.72], [-7.66, 5.76, 10.9], [-12.23, 1.73, 11.41], [-11.0, 7.62, 11.43], [-8.79, 3.55, 11.83], [-12.1, 5.36, 12.36], [-11.05, 11.36, 12.37], [-8.83, 7.18, 12.88], [-5.45, 9.09, 13.38], [-9.91, 4.92, 13.88], [-8.81, 10.91, 13.9], [-7.71, 0.8, 14.42], [-9.91, 8.65, 14.9], [-11.03, 2.71, 14.94], [-6.59, 10.47, 15.39], [-7.71, 4.53, 15.42], [-10.99, 6.36, 15.88], [-12.14, 0.42, 15.9], [-8.82, 2.28, 16.41], [-7.74, 8.26, 16.43], [-11.01, 10.09, 16.9], [-12.14, 4.15, 16.92], [-7.7, 11.91, 17.37], [-8.82, 5.97, 17.42], [-6.6, 1.9, 17.89], [-9.92, 3.72, 18.41], [-8.82, 9.7, 18.43], [-6.64, 5.53, 18.94], [-9.89, 7.44, 19.43], [-7.72, 3.27, 19.93], [-6.62, 9.26, 19.95], [-9.93, 11.07, 20.47], [-7.72, 7.0, 20.95], [-8.83, 1.06, 20.99], [-11.04, 8.82, 21.44], [-12.16, 2.88, 21.47], [-8.8, 4.71, 21.93], [-7.72, 10.69, 21.95], [-6.62, 0.63, 22.46], [-5.54, 6.61, 22.48], [-8.82, 8.44, 22.95], [-9.94, 2.5, 22.97], [-5.5, 10.26, 23.43], [-6.62, 4.32, 23.47], [-11.05, 0.25, 23.95], [-7.72, 2.07, 24.46], [-6.62, 8.05, 24.48], [-11.09, 3.88, 24.99], [-7.7, 5.79, 25.48], [-12.14, 1.61, 25.96], [-11.06, 7.58, 26.01], [-7.73, 9.38, 26.57], [-12.18, 5.37, 26.98], [-10.96, 11.22, 26.9], [-8.86, 7.16, 27.53], [-9.99, 1.3, 27.6], [-6.7, 3.07, 27.91], [-5.55, 9.03, 28.09], [-8.8, 10.91, 28.61], [-9.99, 4.94, 28.59], [-6.63, 6.71, 29.07], [-7.66, 0.65, 28.77], [-9.96, 8.57, 29.53], [-11.37, 2.75, 29.47], [-6.59, 10.56, 30.0], [-12.18, 0.46, 30.43], [-11.19, 6.3, 30.51], [-12.2, 4.2, 31.42], [-11.15, 5.49, 54.71], [-12.84, 3.47, 53.79], [-11.09, 1.49, 52.69], [-13.3, 5.37, 50.78], [-10.61, 3.37, 49.76], [-13.28, 1.38, 48.73], [-11.08, 5.36, 46.9], [-12.83, 3.37, 45.87], [-11.07, 1.38, 44.84], [-13.29, 5.36, 43.0], [-10.61, 3.37, 41.98], [-13.28, 1.38, 40.95], [-11.08, 5.36, 39.11], [-12.83, 3.37, 38.09], [-11.08, 1.34, 37.03], [-13.22, 5.29, 35.21], [-10.58, 3.13, 34.24], [-13.56, 1.37, 33.24], [-6.72, 5.49, 54.71], [-8.41, 3.47, 53.79], [-6.66, 1.49, 52.69], [-8.87, 5.37, 50.78], [-6.18, 3.37, 49.76], [-8.85, 1.38, 48.73], [-6.65, 5.36, 46.9], [-8.4, 3.37, 45.87], [-6.64, 1.38, 44.84], [-8.86, 5.36, 43.0], [-6.18, 3.37, 41.98], [-8.85, 1.38, 40.95], [-6.65, 5.36, 39.11], [-8.4, 3.37, 38.09], [-6.66, 1.36, 37.05], [-8.91, 5.23, 35.08], [-6.36, 3.26, 34.26], [-8.9, 1.23, 33.13], [-11.14, 11.45, 54.71], [-12.83, 9.43, 53.79], [-11.08, 7.45, 52.69], [-13.29, 11.34, 50.78], [-10.61, 9.33, 49.76], [-13.28, 7.34, 48.73], [-11.07, 11.32, 46.9], [-12.82, 9.33, 45.87], [-11.06, 7.34, 44.84], [-13.29, 11.32, 43.0], [-10.61, 9.33, 41.98], [-13.28, 7.34, 40.95], [-11.07, 11.32, 39.11], [-12.82, 9.33, 38.09], [-11.04, 7.35, 37.08], [-13.25, 11.1, 35.1], [-10.73, 9.19, 33.88], [-13.52, 7.05, 32.98], [-2.29, 5.49, 54.71], [-3.98, 3.47, 53.79], [-2.23, 1.49, 52.69], [-4.44, 5.37, 50.78], [-1.75, 3.37, 49.76], [-4.42, 1.38, 48.73], [-2.22, 5.36, 46.9], [-3.96, 3.37, 45.87], [-2.21, 1.38, 44.84], [-4.43, 5.36, 43.0], [-1.75, 3.37, 41.98], [-4.42, 1.38, 40.95], [-2.22, 5.36, 39.11], [-3.96, 3.37, 38.09], [-2.23, 1.35, 37.05], [-4.61, 5.27, 35.26], [-1.86, 3.35, 34.4], [-4.36, 1.43, 33.45], [-6.71, 11.45, 54.71], [-8.4, 9.43, 53.79], [-6.65, 7.45, 52.69], [-8.86, 11.34, 50.78], [-6.18, 9.33, 49.76], [-8.85, 7.34, 48.73], [-6.64, 11.32, 46.9], [-8.39, 9.33, 45.87], [-6.63, 7.34, 44.84], [-8.86, 11.32, 43.0], [-6.18, 9.33, 41.98], [-8.85, 7.34, 40.95], [-6.64, 11.32, 39.11], [-8.39, 9.33, 38.09], [-6.68, 7.33, 37.04], [-8.99, 11.14, 35.14], [-6.34, 9.32, 34.02], [-9.13, 7.06, 32.84], [-15.57, 11.45, 54.71], [-3.97, 9.43, 53.79], [-15.51, 7.45, 52.69], [-4.43, 11.34, 50.78], [-15.04, 9.33, 49.76], [-4.42, 7.34, 48.73], [-15.5, 11.32, 46.9], [-3.96, 9.33, 45.87], [-15.49, 7.34, 44.84], [-4.43, 11.32, 43.0], [-15.04, 9.33, 41.98], [-4.42, 7.34, 40.95], [-15.5, 11.32, 39.11], [-3.96, 9.33, 38.09], [-15.51, 7.33, 37.05], [-4.56, 11.22, 35.12], [-15.01, 9.21, 33.97], [-4.56, 7.25, 33.19]], "relaxed_positions_A": [[-5.08, 8.72, 6.73], [-12.09, 6.74, 8.15], [-13.16, 0.54, 7.86], [-3.32, 2.43, 8.39], [-11.88, 10.23, 8.8], [-13.23, 4.42, 8.83], [-4.48, 0.4, 9.51], [-3.23, 6.23, 9.37], [-13.23, 8.08, 10.01], [-1.1, 2.01, 9.7], [-4.33, 3.92, 10.32], [-16.5, 9.91, 10.41], [-13.2, 11.68, 10.72], [-14.31, 5.76, 10.9], [-5.59, 1.73, 11.41], [-4.35, 7.62, 11.43], [-2.15, 3.55, 11.83], [-5.45, 5.36, 12.36], [-4.4, 11.36, 12.37], [-15.48, 7.18, 12.88], [-12.09, 9.09, 13.38], [-3.27, 4.92, 13.88], [-15.46, 10.91, 13.9], [-1.06, 0.8, 14.42], [-3.27, 8.65, 14.9], [-4.38, 2.71, 14.94], [-13.24, 10.47, 15.39], [-14.36, 4.53, 15.42], [-4.35, 6.36, 15.88], [-5.49, 0.42, 15.9], [-2.17, 2.28, 16.41], [-14.38, 8.26, 16.43], [-4.37, 10.09, 16.9], [-5.49, 4.15, 16.92], [-14.35, 11.91, 17.37], [-15.46, 5.97, 17.42], [-13.25, 1.9, 17.89], [-3.27, 3.72, 18.41], [-15.46, 9.7, 18.43], [-13.28, 5.53, 18.94], [-3.25, 7.44, 19.43], [-14.36, 3.27, 19.93], [-13.26, 9.26, 19.95], [-16.57, 11.07, 20.47], [-14.36, 7.0, 20.95], [-2.19, 1.06, 20.99], [-4.39, 8.82, 21.44], [-5.52, 2.88, 21.47], [-2.15, 4.71, 21.93], [-14.36, 10.69, 21.95], [-13.26, 0.63, 22.46], [-12.18, 6.61, 22.48], [-15.46, 8.44, 22.95], [-3.3, 2.5, 22.97], [-12.15, 10.26, 23.43], [-13.26, 4.32, 23.47], [-4.4, 0.25, 23.95], [-1.07, 2.07, 24.46], [-13.26, 8.05, 24.48], [-4.44, 3.88, 24.99], [-14.34, 5.79, 25.48], [-5.5, 1.61, 25.94], [-4.45, 7.64, 26.02], [-14.37, 9.42, 26.51], [-5.53, 5.37, 26.95], [-4.31, 11.22, 26.95], [-15.51, 7.21, 27.47], [-3.3, 1.24, 27.55], [-13.38, 3.05, 27.89], [-12.18, 9.03, 28.04], [-15.4, 10.91, 28.59], [-3.31, 4.93, 28.31], [-13.29, 6.79, 28.99], [-0.99, 0.64, 28.84], [-3.29, 8.54, 29.55], [-4.58, 2.68, 29.37], [-13.21, 10.55, 29.96], [-5.64, 0.5, 30.37], [-4.39, 6.23, 30.33], [-4.21, 4.01, 31.51], [-11.73, 8.72, 6.73], [-5.45, 6.74, 8.15], [-6.51, 0.54, 7.86], [-9.97, 2.43, 8.39], [-5.24, 10.23, 8.8], [-6.59, 4.42, 8.83], [-11.13, 0.4, 9.51], [-9.87, 6.23, 9.37], [-6.59, 8.08, 10.01], [-7.75, 2.01, 9.7], [-10.98, 3.92, 10.32], [-9.85, 9.91, 10.41], [-6.56, 11.68, 10.72], [-7.66, 5.76, 10.9], [-12.23, 1.73, 11.41], [-11.0, 7.62, 11.43], [-8.79, 3.55, 11.83], [-12.1, 5.36, 12.36], [-11.05, 11.36, 12.37], [-8.83, 7.18, 12.88], [-5.45, 9.09, 13.38], [-9.91, 4.92, 13.88], [-8.81, 10.91, 13.9], [-7.71, 0.8, 14.42], [-9.91, 8.65, 14.9], [-11.03, 2.71, 14.94], [-6.59, 10.47, 15.39], [-7.71, 4.53, 15.42], [-10.99, 6.36, 15.88], [-12.14, 0.42, 15.9], [-8.82, 2.28, 16.41], [-7.74, 8.26, 16.43], [-11.01, 10.09, 16.9], [-12.14, 4.15, 16.92], [-7.7, 11.91, 17.37], [-8.82, 5.97, 17.42], [-6.6, 1.9, 17.89], [-9.92, 3.72, 18.41], [-8.82, 9.7, 18.43], [-6.64, 5.53, 18.94], [-9.89, 7.44, 19.43], [-7.72, 3.27, 19.93], [-6.62, 9.26, 19.95], [-9.93, 11.07, 20.47], [-7.72, 7.0, 20.95], [-8.83, 1.06, 20.99], [-11.04, 8.82, 21.44], [-12.16, 2.88, 21.47], [-8.8, 4.71, 21.93], [-7.72, 10.69, 21.95], [-6.62, 0.63, 22.46], [-5.54, 6.61, 22.48], [-8.82, 8.44, 22.95], [-9.94, 2.5, 22.97], [-5.5, 10.26, 23.43], [-6.62, 4.32, 23.47], [-11.05, 0.25, 23.95], [-7.72, 2.07, 24.46], [-6.62, 8.05, 24.48], [-11.09, 3.88, 24.99], [-7.7, 5.79, 25.48], [-12.14, 1.61, 25.96], [-11.06, 7.58, 26.02], [-7.73, 9.37, 26.57], [-12.18, 5.36, 26.98], [-10.95, 11.23, 26.9], [-8.87, 7.17, 27.53], [-9.99, 1.3, 27.6], [-6.7, 3.07, 27.91], [-5.55, 9.03, 28.09], [-8.8, 10.91, 28.61], [-9.99, 4.93, 28.58], [-6.63, 6.71, 29.07], [-7.66, 0.66, 28.77], [-9.96, 8.57, 29.53], [-11.36, 2.74, 29.48], [-6.59, 10.56, 29.99], [-12.19, 0.46, 30.42], [-11.17, 6.29, 30.51], [-12.17, 4.2, 31.42], [-11.19, 5.46, 54.68], [-12.87, 3.44, 53.76], [-11.12, 1.46, 52.66], [-13.33, 5.34, 50.75], [-10.65, 3.34, 49.73], [-13.32, 1.35, 48.7], [-11.11, 5.33, 46.86], [-12.86, 3.34, 45.84], [-11.1, 1.35, 44.81], [-13.33, 5.33, 42.97], [-10.65, 3.34, 41.95], [-13.32, 1.35, 40.92], [-11.11, 5.33, 39.08], [-12.86, 3.34, 38.06], [-11.09, 1.32, 37.02], [-13.26, 5.3, 35.21], [-10.63, 3.16, 34.27], [-13.53, 1.36, 33.28], [-6.76, 5.46, 54.68], [-8.44, 3.44, 53.76], [-6.7, 1.46, 52.66], [-8.9, 5.34, 50.75], [-6.22, 3.34, 49.73], [-8.89, 1.35, 48.7], [-6.68, 5.33, 46.86], [-8.43, 3.34, 45.84], [-6.67, 1.35, 44.81], [-8.9, 5.33, 42.97], [-6.22, 3.34, 41.95], [-8.89, 1.35, 40.92], [-6.68, 5.33, 39.08], [-8.43, 3.34, 38.06], [-6.68, 1.34, 37.02], [-8.94, 5.24, 35.07], [-6.34, 3.27, 34.31], [-8.93, 1.24, 33.14], [-11.18, 11.42, 54.68], [-12.87, 9.4, 53.76], [-11.12, 7.42, 52.66], [-13.33, 11.3, 50.75], [-10.64, 9.3, 49.73], [-13.31, 7.31, 48.7], [-11.11, 11.29, 46.86], [-12.86, 9.3, 45.84], [-11.1, 7.31, 44.81], [-13.32, 11.29, 42.97], [-10.64, 9.3, 41.95], [-13.31, 7.31, 40.92], [-11.11, 11.29, 39.08], [-12.86, 9.3, 38.06], [-11.08, 7.31, 37.06], [-13.24, 11.12, 35.09], [-10.75, 9.22, 33.91], [-13.54, 7.08, 33.0], [-2.33, 5.46, 54.68], [-4.01, 3.44, 53.76], [-2.26, 1.46, 52.66], [-4.47, 5.34, 50.75], [-1.79, 3.34, 49.73], [-4.46, 1.35, 48.7], [-2.25, 5.33, 46.86], [-4.0, 3.34, 45.84], [-2.24, 1.35, 44.81], [-4.47, 5.33, 42.97], [-1.79, 3.34, 41.95], [-4.46, 1.35, 40.92], [-2.25, 5.33, 39.08], [-4.0, 3.34, 38.06], [-2.24, 1.33, 37.03], [-4.6, 5.27, 35.29], [-1.86, 3.35, 34.4], [-4.39, 1.39, 33.45], [-6.75, 11.42, 54.68], [-8.44, 9.4, 53.76], [-6.69, 7.42, 52.66], [-8.9, 11.3, 50.75], [-6.21, 9.3, 49.73], [-8.88, 7.31, 48.7], [-6.68, 11.29, 46.86], [-8.43, 9.3, 45.84], [-6.67, 7.31, 44.81], [-8.89, 11.29, 42.97], [-6.21, 9.3, 41.95], [-8.88, 7.31, 40.92], [-6.68, 11.29, 39.08], [-8.43, 9.3, 38.06], [-6.69, 7.31, 37.03], [-8.97, 11.12, 35.15], [-6.33, 9.31, 34.05], [-9.15, 7.09, 32.84], [-15.61, 11.42, 54.68], [-4.01, 9.4, 53.76], [-15.55, 7.42, 52.66], [-4.47, 11.3, 50.75], [-15.07, 9.3, 49.73], [-4.45, 7.31, 48.7], [-15.54, 11.29, 46.86], [-4.0, 9.3, 45.84], [-15.53, 7.31, 44.81], [-4.46, 11.29, 42.97], [-15.07, 9.3, 41.95], [-4.45, 7.31, 40.92], [-15.54, 11.29, 39.08], [-4.0, 9.3, 38.06], [-15.53, 7.31, 37.04], [-4.56, 11.21, 35.16], [-15.03, 9.22, 34.02], [-4.53, 7.27, 33.22]], "largest_force_eV_per_A": 0.03}, "notes_on_the_results": {"warnings": ["The joined cell has rearranged, moving an atom of Se in Sc₂Se₃ by 1.3 Å, and another search could end elsewhere."]}, "run_times": ["structure search with the learned potential PET-MAD and D3 (268 atoms): 464 s on 16 vCPUs (AMD EPYC).", "r²SCAN+rVV10 potentials and edges of a bulk crystal in our DFT code, 2 runs (3 to 20 atoms): 4 to 9 s each on 16 vCPUs (AMD EPYC).", "HSE06 band edges of a bulk crystal in our DFT code (20 atoms): 35 s on 60 vCPUs (AMD EPYC).", "HSE06 band edges of a bulk crystal in our DFT code (3 atoms): 7 s on 16 vCPUs (AMD EPYC).", "r²SCAN+rVV10 relaxation of a slab in our DFT code (268 atoms): 839 s on 60 vCPUs (Intel Xeon).", "r²SCAN+rVV10 single point of a slab in our DFT code (268 atoms): 314 s on 60 vCPUs (AMD EPYC).", "r²SCAN+rVV10 relaxation of a slab in our DFT code, 2 runs (108 to 160 atoms): 251 to 586 s each on 16 vCPUs (AMD EPYC, Intel Xeon).", "r²SCAN+rVV10 single point of a slab in our DFT code, 2 runs (108 to 160 atoms): 95 to 181 s each on 16 vCPUs (AMD EPYC).", "r²SCAN+rVV10 relaxation of a slab in our DFT code, with no result as it stopped with an error, 2 runs: 665 to 768 s each on 16 vCPUs (AMD EPYC, Intel Xeon).", "r²SCAN+rVV10 single point of a slab in our DFT code, with no result as it stopped with an error, 2 runs: 721 to 723 s each on 16 vCPUs (AMD EPYC)."]}